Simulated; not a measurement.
{"material": "P2₁/m MoTe₂(001) on Pnma Sn₂S₃(001)", "family": "metals on semiconductors and insulators", "design": {"substrate": "Sn2S3", "film": "MoTe2 P2_1/m", "fit": 1}, "method": "One abrupt interface between two stoichiometric slabs in vacuum, at 0 K, with the film strained to the substrate. Indices are on the axes of each space group's standard setting. Each crystal was relaxed beforehand in r²SCAN+rVV10 in VASP. The learned potential PET-MAD ranked its faces and endings, and with D3 chose the arrangement, and but for magnetic metals and some other magnets set the film's thinning and inner displacements and each slab's far face, which DFT holds as they are. r²SCAN+rVV10 in our DFT code (PAW, 480 eV, dipole correction) relaxed up to 6 Å on each side of the interface, and the same atoms of each slab alone, for up to three pairs of endings. The values are those of the pair with the highest work of separation less the cost of its two cuts, which is the potential's less what the bare slabs gain in DFT. Band edges are those of the unstrained bulk crystals in HSE06, plus any spin–orbit shift from r²SCAN in VASP, lined up by the atoms' potentials in each slab's middle, and followed to the interface along any field there.", "check_against_measurements": {"summary": "The barriers were compared with published measurements on 249 pairs, whatever face was measured and with a pair's two barriers related by its measured gap, and were 0.45 eV off for electrons and 0.53 for holes (root mean square), with the largest misses on wide gaps. Their differences between two substrates under one metal beat predicting none, though for electrons only narrowly without the gaps of over 5 eV, but those between two metals on one substrate didn't: they were 0.44 eV off against 0.38, though 70% of those measured at 0.2 eV or more had the right sign. The works were compared with those of 62 pairs, mostly from liquid drops on ceramics or glass and then raised by 28% (the median by which the solid metals' calculated surface energies exceed their liquids' measured surface tensions), and were 0.76 J/m² too high on average, most of all on nitrides, SiC and diamond, and their differences were worse than predicting none (1.04 against 0.54 J/m²). The dipole is unchecked. Where two metals' barriers were calculated to differ by 0.65 eV or more, the measured difference was typically a third of that, so a ranking of metals is the calculation's, and may not hold in real contacts. The 25 electron barriers that were calculated at 0.6 eV or less, with 1.5 eV or more for holes, were 0.5 eV too low on average. About a fifth of the library was added after this comparison: most of its magnets, ordered alloys and semimetals, every crystal of over 24 atoms, and those with Pr, Nd or a noble gas. Eleven electron barriers with those metals, seven of them Cr's, were then 0.77 eV off, or 0.43 without Cr on BN, which was 2.2 eV too low. Three more were stopped unfinished.", "properties": {"electron barrier": {"bar": "missed, with an error in a change of substrate of 0.63 eV, against a bar of 0.40 and 1.31 for predicting no change", "least_change_taken_as_resolved": "0.65 eV"}, "hole barrier": {"bar": "missed, with an error in a change of substrate of 0.80 eV, against a bar of 0.40 and 1.71 for predicting no change", "least_change_taken_as_resolved": "0.8 eV"}}, "failed": {"a barrier's change between two metals on one substrate": "an error of 0.44 eV, against a bar of 0.40 and 0.38 for predicting no change", "work of separation": "an error in a change of 1.04 J/m², against a bar of 0.45 and 0.54 for predicting no change"}}, "known_limit": "Against measurements of liquid metals on crystals with a gap, this method's works of separation did worse than predicting no change. They are those of ideal, clean faces, and can be many times the measured ones, above all on diamond, SiC and nitrides.", "warnings": ["Nothing tests whether the two crystals would react, or whether this interface could be grown. Other faces, endings or oxygen contents can give very different values."], "caution": "Some of these results are doubtful; see the notes after them.", "substrate": {"formula": "Sn2S3", "space_group": "Pnma", "lattice_lengths_A": [8.954, 3.755, 14.103], "face": "(001)", "cells_in_the_ending": 1, "outer_planes_before_relaxing": "S, Sn at 0.6 Å, S at 1.5 Å, Sn at 2.3 Å", "hse06_gap_eV": 1.22, "r2scan_rvv10_gap_without_spin_orbit_coupling_eV": 0.81, "spin_orbit_coupling_included": true, "bare_ionisation_energy_eV": 5.61, "bare_electron_affinity_eV": 4.39}, "film": {"formula": "MoTe2", "space_group": "P2_1/m", "lattice_lengths_A": [6.331, 3.497, 14.167], "face": "(001)", "cells_in_the_ending": 1, "outer_planes_before_relaxing": "Te, Te at 0.6 Å, Mo₂ at 2.1 Å", "note": "The lattice lengths are the unstrained crystal's, and the bare levels the strained film's.", "bare_work_function_eV": 4.68}, "fit": "6 cells of MoTe₂(001) on 4 of Sn₂S₃(001), with [120] along [1-10], in 134.5 Å² and 232 atoms; the film is strained by +3.5% and −2.2% in the plane and −0.4% along its normal", "values": {"electron_barrier_eV": 0.47, "hole_barrier_eV": 0.76, "work_of_separation_J_per_m2": 0.24, "shortest_distance_across_A": 3.42, "interface_dipole_eV": -0.17}, "standard_errors": {"electron_barrier_eV": 0.01, "hole_barrier_eV": 0.01, "shortest_distance_across_A": 0.01}, "definitions": {"electron_barrier_eV": "The substrate's conduction edge less the Fermi level.", "hole_barrier_eV": "The Fermi level less the substrate's valence edge.", "work_of_separation_J_per_m2": "The energy to part the interface into two relaxed slabs, with the film still strained.", "shortest_distance_across_A": "The shortest distance between an atom of the substrate and one of the film.", "interface_dipole_eV": "How far joining raises the film's levels against the substrate's, from where a common vacuum level puts them.", "standard_errors": "Rough allowances for tied endings, a field in a slab, charge in r²SCAN's bands or a semimetal's gap on the k-mesh. They aren't statistical, and leave out the method's own error."}, "search": ["the learned potential PET-MAD, with D3's dispersion, relaxed 32 placings of 2 pairs of endings, and has a work of separation of 0.27 J/m² for this one", "Sn₂S₃ ends, before relaxing and in one cell of its face, in S, Sn at 0.6 Å, S at 1.5 Å, Sn at 2.3 Å", "MoTe₂ ends, before relaxing and in one cell of its face, in Te, Te at 0.6 Å, Mo₂ at 2.1 Å"], "other_endings": ["in the same DFT with MoTe₂ ending in another arrangement of the same planes, which ranks 0.00 J/m² behind: electron barrier 0.48 eV, hole barrier 0.75 eV, dipole −0.16 eV and work of separation 0.24 J/m² (its joined cell's furthest atom, of Te, moved 0.26 Å)", "another pair of endings ties with the first, in this ranking or in the potential's alone, so its values could have come first"], "bonding": "shortest distance across 3.42 Å (Te–S, the film's atom first); contacts within 1.17 times their covalent radii and 0.7 Å of both atoms' shortest: none", "structure": {"cell_A": [[3.755, 8.954, 0.0], [-11.266, 8.954, 0.0], [0.0, 0.0, 56.0]], "symbols": "S Sn S Sn S S Sn S Sn S S Sn S Sn S S Sn S Sn S S Sn S Sn S S Sn S Sn S S Sn S Sn S S Sn S Sn S S Sn S Sn S S Sn S Sn S S Sn S Sn S S Sn S Sn S S Sn S Sn S S Sn S Sn S S Sn S Sn S S Sn S Sn S S Sn S Sn S S Sn S Sn S S Sn S Sn S S Sn S Sn S S Sn S Sn S S Sn S Sn S S Sn S Sn S S Sn S Sn S S Sn S Sn S S Sn S Sn S S Sn S Sn S S Sn S Sn S S Sn S Sn S S Sn S Sn S S Sn S Sn S S Sn S Sn S Te Te Mo Mo Te Te Te Te Mo Mo Te Te Te Te Mo Mo Te Te Te Te Mo Mo Te Te Te Te Mo Mo Te Te Te Te Mo Mo Te Te Te Te Mo Mo Te Te Te Te Mo Mo Te Te Te Te Mo Mo Te Te Te Te Mo Mo Te Te Te Te Mo Mo Te Te Te Te Mo Mo Te Te", "substrate_atoms": 160, "positions_from_the_learned_potential_A": [[-8.45, 7.04, 7.6], [-10.33, 8.74, 8.31], [-6.58, 13.17, 9.07], [-4.7, 14.8, 9.8], [-4.7, 10.4, 10.58], [-6.57, 16.4, 10.61], [-6.57, 11.98, 11.33], [-4.69, 13.62, 12.09], [-4.69, 9.12, 12.97], [-6.57, 10.87, 13.59], [-6.57, 15.35, 14.66], [-4.69, 13.6, 15.28], [-4.69, 9.13, 16.15], [-6.57, 16.44, 16.92], [-6.57, 11.98, 17.6], [-4.69, 14.89, 17.71], [-4.69, 10.42, 18.38], [-10.33, 8.78, 19.15], [-6.57, 13.26, 20.03], [-4.69, 11.51, 20.64], [-8.45, 7.04, 21.71], [-10.33, 8.78, 22.33], [-6.57, 13.25, 23.2], [-4.69, 14.9, 23.97], [-4.69, 10.41, 24.65], [-6.57, 16.45, 24.76], [-6.57, 11.97, 25.44], [-4.69, 13.61, 26.21], [-4.69, 9.12, 27.08], [-6.57, 10.87, 27.7], [-6.57, 15.35, 28.76], [-4.69, 13.6, 29.38], [-4.69, 9.12, 30.23], [-6.58, 16.46, 31.03], [-6.59, 11.95, 31.68], [-4.7, 14.88, 31.79], [-4.69, 10.34, 32.46], [-10.32, 8.71, 33.3], [-6.56, 13.3, 33.95], [-4.69, 11.57, 34.62], [-4.7, 7.04, 7.6], [-6.57, 8.74, 8.31], [-2.82, 13.17, 9.07], [-4.7, 5.85, 9.8], [-0.94, 10.4, 10.58], [-6.57, 7.45, 10.61], [-2.82, 11.98, 11.33], [-4.69, 4.66, 12.09], [-0.94, 9.12, 12.97], [-2.82, 10.87, 13.59], [-6.57, 6.39, 14.66], [-4.69, 4.65, 15.28], [-0.94, 9.13, 16.15], [-6.57, 7.49, 16.92], [-2.82, 11.98, 17.6], [-4.69, 5.93, 17.71], [-0.94, 10.42, 18.38], [-6.57, 8.78, 19.15], [-2.82, 13.26, 20.03], [-0.94, 11.51, 20.64], [-4.69, 7.04, 21.71], [-6.57, 8.78, 22.33], [-2.82, 13.25, 23.2], [-4.69, 5.94, 23.97], [-0.94, 10.41, 24.65], [-6.57, 7.5, 24.76], [-2.82, 11.97, 25.44], [-4.69, 4.65, 26.21], [-0.94, 9.12, 27.08], [-2.82, 10.87, 27.7], [-6.57, 6.39, 28.76], [-4.69, 4.65, 29.38], [-0.93, 9.13, 30.26], [-6.58, 7.51, 31.02], [-2.8, 11.94, 31.67], [-4.69, 5.93, 31.79], [-0.93, 10.33, 32.53], [-6.57, 8.73, 33.28], [-2.8, 13.28, 33.95], [-0.95, 11.58, 34.71], [2.81, 7.04, 7.6], [0.94, 8.74, 8.31], [0.93, 4.22, 9.07], [-8.45, 14.8, 9.8], [-8.45, 10.4, 10.58], [0.94, 7.45, 10.61], [0.94, 3.03, 11.33], [-8.45, 13.62, 12.09], [-8.45, 9.12, 12.97], [-10.33, 10.87, 13.59], [0.94, 6.39, 14.66], [-8.45, 13.6, 15.28], [-8.45, 9.13, 16.15], [0.94, 7.49, 16.92], [0.94, 3.02, 17.6], [-8.45, 14.89, 17.71], [-8.45, 10.42, 18.38], [0.94, 8.78, 19.15], [0.94, 4.31, 20.03], [-8.45, 11.51, 20.64], [2.82, 7.04, 21.71], [0.94, 8.78, 22.33], [0.94, 4.3, 23.2], [-8.45, 14.9, 23.97], [-8.45, 10.41, 24.65], [0.94, 7.5, 24.76], [0.94, 3.01, 25.44], [-8.45, 13.61, 26.21], [-8.45, 9.12, 27.08], [-10.33, 10.87, 27.7], [0.94, 6.39, 28.76], [-8.45, 13.6, 29.38], [-8.46, 9.13, 30.25], [0.93, 7.5, 31.03], [0.93, 3.0, 31.73], [-8.45, 14.88, 31.8], [-8.45, 10.35, 32.51], [0.93, 8.7, 33.3], [0.91, 4.31, 34.05], [-8.45, 11.61, 34.68], [-0.94, 7.04, 7.6], [-2.82, 8.74, 8.31], [-2.82, 4.22, 9.07], [-0.94, 5.85, 9.8], [-0.94, 1.44, 10.58], [-2.82, 7.45, 10.61], [-2.82, 3.03, 11.33], [-0.94, 4.66, 12.09], [2.82, 9.12, 12.97], [0.94, 10.87, 13.59], [-2.82, 6.39, 14.66], [-0.94, 4.65, 15.28], [2.82, 9.13, 16.15], [-2.82, 7.49, 16.92], [-2.82, 3.02, 17.6], [-0.94, 5.93, 17.71], [-0.94, 1.46, 18.38], [-2.82, 8.78, 19.15], [-2.82, 4.31, 20.03], [-0.94, 2.56, 20.64], [-0.94, 7.04, 21.71], [-2.82, 8.78, 22.33], [-2.82, 4.3, 23.2], [-0.94, 5.94, 23.97], [-0.94, 1.45, 24.65], [-2.82, 7.5, 24.76], [-2.82, 3.01, 25.44], [-0.94, 4.65, 26.21], [2.82, 9.12, 27.08], [0.94, 10.87, 27.7], [-2.82, 6.39, 28.76], [-0.94, 4.65, 29.38], [2.81, 9.14, 30.27], [-2.81, 7.5, 31.03], [-2.81, 2.98, 31.72], [-0.94, 5.92, 31.79], [-0.93, 1.38, 32.53], [-2.82, 8.72, 33.28], [-2.8, 4.29, 34.02], [-0.94, 2.56, 34.74], [-4.34, 15.02, 48.4], [-1.52, 12.76, 47.83], [-6.83, 7.44, 46.46], [-3.76, 13.48, 46.27], [-9.07, 8.15, 44.94], [-6.25, 5.89, 44.33], [-7.79, 9.43, 41.54], [-4.36, 14.71, 40.94], [-9.05, 8.08, 39.57], [-5.85, 5.05, 39.46], [-6.8, 7.37, 38.05], [-3.37, 12.64, 37.53], [-4.96, 7.56, 48.4], [-2.14, 5.3, 47.83], [-3.7, 8.94, 46.46], [-4.39, 6.02, 46.27], [-5.94, 9.64, 44.94], [-3.12, 7.39, 44.33], [-4.65, 10.93, 41.57], [-4.96, 7.25, 40.95], [-5.91, 9.58, 39.62], [-2.73, 6.53, 39.4], [-3.69, 8.87, 38.03], [-4.02, 5.16, 37.47], [-7.47, 13.52, 48.4], [-4.65, 11.27, 47.83], [-6.21, 14.91, 46.46], [-6.89, 11.98, 46.27], [-8.45, 15.61, 44.94], [-5.63, 13.35, 44.33], [-7.17, 16.89, 41.51], [-7.51, 13.21, 40.92], [-8.43, 15.54, 39.55], [-5.26, 12.48, 39.44], [-6.19, 14.81, 38.02], [-6.5, 11.09, 37.5], [1.3, 10.54, 48.4], [-7.15, 17.24, 47.83], [-1.2, 2.97, 46.46], [1.87, 9.0, 46.27], [-3.44, 3.67, 44.94], [-0.62, 1.42, 44.33], [-2.14, 4.97, 41.52], [1.28, 10.2, 40.92], [-3.43, 3.6, 39.6], [-0.23, 0.54, 39.38], [-1.2, 2.89, 38.1], [2.26, 8.14, 37.41], [0.67, 3.08, 48.4], [-7.78, 9.78, 47.83], [-9.34, 13.41, 46.46], [-10.02, 10.49, 46.27], [-0.31, 5.17, 44.94], [-8.76, 11.86, 44.33], [0.98, 6.46, 41.5], [0.64, 2.76, 40.91], [-0.29, 5.1, 39.57], [-8.39, 10.98, 39.4], [-9.33, 13.32, 38.01], [-9.63, 9.61, 37.43], [-1.83, 9.05, 48.4], [0.98, 6.79, 47.83], [-0.57, 10.43, 46.46], [-1.26, 7.51, 46.27], [-2.81, 11.14, 44.94], [0.01, 8.88, 44.33], [-1.51, 12.41, 41.57], [-1.84, 8.72, 40.92], [-2.79, 11.06, 39.62], [0.4, 8.01, 39.37], [-0.57, 10.34, 38.07], [-0.89, 6.64, 37.42]], "relaxed_positions_A": [[-8.45, 7.04, 7.6], [-10.33, 8.74, 8.31], [-6.58, 13.17, 9.07], [-4.7, 14.8, 9.8], [-4.7, 10.4, 10.58], [-6.57, 16.4, 10.61], [-6.57, 11.98, 11.33], [-4.69, 13.62, 12.09], [-4.69, 9.12, 12.97], [-6.57, 10.87, 13.59], [-6.57, 15.35, 14.66], [-4.69, 13.6, 15.28], [-4.69, 9.13, 16.15], [-6.57, 16.44, 16.92], [-6.57, 11.98, 17.6], [-4.69, 14.89, 17.71], [-4.69, 10.42, 18.38], [-10.33, 8.78, 19.15], [-6.57, 13.26, 20.03], [-4.69, 11.51, 20.64], [-8.45, 7.04, 21.71], [-10.33, 8.78, 22.33], [-6.57, 13.25, 23.2], [-4.69, 14.9, 23.97], [-4.69, 10.41, 24.65], [-6.57, 16.45, 24.76], [-6.57, 11.97, 25.44], [-4.69, 13.61, 26.21], [-4.69, 9.12, 27.08], [-6.57, 10.87, 27.7], [-6.57, 15.35, 28.76], [-4.69, 13.6, 29.38], [-4.69, 9.12, 30.22], [-6.57, 16.45, 31.02], [-6.58, 11.95, 31.66], [-4.69, 14.87, 31.79], [-4.7, 10.35, 32.46], [-10.31, 8.71, 33.26], [-6.57, 13.28, 33.96], [-4.68, 11.55, 34.63], [-4.7, 7.04, 7.6], [-6.57, 8.74, 8.31], [-2.82, 13.17, 9.07], [-4.7, 5.85, 9.8], [-0.94, 10.4, 10.58], [-6.57, 7.45, 10.61], [-2.82, 11.98, 11.33], [-4.69, 4.66, 12.09], [-0.94, 9.12, 12.97], [-2.82, 10.87, 13.59], [-6.57, 6.39, 14.66], [-4.69, 4.65, 15.28], [-0.94, 9.13, 16.15], [-6.57, 7.49, 16.92], [-2.82, 11.98, 17.6], [-4.69, 5.93, 17.71], [-0.94, 10.42, 18.38], [-6.57, 8.78, 19.15], [-2.82, 13.26, 20.03], [-0.94, 11.51, 20.64], [-4.69, 7.04, 21.71], [-6.57, 8.78, 22.33], [-2.82, 13.25, 23.2], [-4.69, 5.94, 23.97], [-0.94, 10.41, 24.65], [-6.57, 7.5, 24.76], [-2.82, 11.97, 25.44], [-4.69, 4.65, 26.21], [-0.94, 9.12, 27.08], [-2.82, 10.87, 27.7], [-6.57, 6.39, 28.76], [-4.69, 4.65, 29.38], [-0.93, 9.13, 30.24], [-6.57, 7.5, 31.02], [-2.8, 11.94, 31.66], [-4.69, 5.92, 31.8], [-0.94, 10.35, 32.5], [-6.57, 8.74, 33.25], [-2.81, 13.28, 33.95], [-0.96, 11.56, 34.7], [2.81, 7.04, 7.6], [0.94, 8.74, 8.31], [0.93, 4.22, 9.07], [-8.45, 14.8, 9.8], [-8.45, 10.4, 10.58], [0.94, 7.45, 10.61], [0.94, 3.03, 11.33], [-8.45, 13.62, 12.09], [-8.45, 9.12, 12.97], [-10.33, 10.87, 13.59], [0.94, 6.39, 14.66], [-8.45, 13.6, 15.28], [-8.45, 9.13, 16.15], [0.94, 7.49, 16.92], [0.94, 3.02, 17.6], [-8.45, 14.89, 17.71], [-8.45, 10.42, 18.38], [0.94, 8.78, 19.15], [0.94, 4.31, 20.03], [-8.45, 11.51, 20.64], [2.82, 7.04, 21.71], [0.94, 8.78, 22.33], [0.94, 4.3, 23.2], [-8.45, 14.9, 23.97], [-8.45, 10.41, 24.65], [0.94, 7.5, 24.76], [0.94, 3.01, 25.44], [-8.45, 13.61, 26.21], [-8.45, 9.12, 27.08], [-10.33, 10.87, 27.7], [0.94, 6.39, 28.76], [-8.45, 13.6, 29.38], [-8.45, 9.13, 30.23], [0.93, 7.49, 31.02], [0.93, 2.99, 31.7], [-8.45, 14.87, 31.8], [-8.45, 10.35, 32.48], [0.92, 8.71, 33.27], [0.91, 4.27, 34.05], [-8.44, 11.57, 34.67], [-0.94, 7.04, 7.6], [-2.82, 8.74, 8.31], [-2.82, 4.22, 9.07], [-0.94, 5.85, 9.8], [-0.94, 1.44, 10.58], [-2.82, 7.45, 10.61], [-2.82, 3.03, 11.33], [-0.94, 4.66, 12.09], [2.82, 9.12, 12.97], [0.94, 10.87, 13.59], [-2.82, 6.39, 14.66], [-0.94, 4.65, 15.28], [2.82, 9.13, 16.15], [-2.82, 7.49, 16.92], [-2.82, 3.02, 17.6], [-0.94, 5.93, 17.71], [-0.94, 1.46, 18.38], [-2.82, 8.78, 19.15], [-2.82, 4.31, 20.03], [-0.94, 2.56, 20.64], [-0.94, 7.04, 21.71], [-2.82, 8.78, 22.33], [-2.82, 4.3, 23.2], [-0.94, 5.94, 23.97], [-0.94, 1.45, 24.65], [-2.82, 7.5, 24.76], [-2.82, 3.01, 25.44], [-0.94, 4.65, 26.21], [2.82, 9.12, 27.08], [0.94, 10.87, 27.7], [-2.82, 6.39, 28.76], [-0.94, 4.65, 29.38], [2.82, 9.12, 30.24], [-2.81, 7.5, 31.02], [-2.82, 2.97, 31.7], [-0.94, 5.91, 31.79], [-0.94, 1.38, 32.5], [-2.83, 8.73, 33.26], [-2.79, 4.25, 34.02], [-0.94, 2.5, 34.72], [-4.39, 15.16, 48.55], [-1.57, 12.9, 47.98], [-6.88, 7.58, 46.61], [-3.81, 13.62, 46.42], [-9.12, 8.29, 45.09], [-6.3, 6.03, 44.48], [-7.79, 9.41, 41.61], [-4.34, 14.71, 41.02], [-9.05, 8.07, 39.66], [-5.85, 5.05, 39.53], [-6.83, 7.35, 38.13], [-3.39, 12.67, 37.6], [-5.01, 7.69, 48.55], [-2.19, 5.44, 47.98], [-3.75, 9.08, 46.61], [-4.43, 6.15, 46.42], [-5.99, 9.78, 45.09], [-3.17, 7.52, 44.48], [-4.65, 10.91, 41.64], [-4.95, 7.25, 41.02], [-5.91, 9.57, 39.69], [-2.73, 6.53, 39.49], [-3.72, 8.85, 38.12], [-4.03, 5.18, 37.56], [-7.51, 13.66, 48.55], [-4.7, 11.41, 47.98], [-6.25, 15.04, 46.61], [-6.94, 12.12, 46.42], [-8.49, 15.75, 45.09], [-5.67, 13.49, 44.48], [-7.16, 16.87, 41.59], [-7.48, 13.21, 41.0], [-8.43, 15.53, 39.63], [-5.26, 12.48, 39.51], [-6.21, 14.79, 38.1], [-6.53, 11.12, 37.58], [1.25, 10.68, 48.55], [-7.2, 17.38, 47.98], [-1.25, 3.11, 46.61], [1.82, 9.14, 46.42], [-3.49, 3.81, 45.09], [-0.67, 1.55, 44.48], [-2.14, 4.95, 41.62], [1.3, 10.21, 41.0], [-3.43, 3.6, 39.68], [-0.26, 0.53, 39.47], [-1.22, 2.88, 38.16], [2.23, 8.15, 37.5], [0.62, 3.22, 48.55], [-7.83, 9.92, 47.98], [-9.38, 13.55, 46.61], [-10.07, 10.63, 46.42], [-0.36, 5.31, 45.09], [-8.8, 12.0, 44.48], [0.99, 6.42, 41.59], [0.66, 2.76, 41.0], [-0.3, 5.09, 39.65], [-8.41, 10.97, 39.49], [-9.35, 13.3, 38.1], [-9.66, 9.62, 37.52], [-1.88, 9.19, 48.55], [0.94, 6.93, 47.98], [-0.62, 10.57, 46.61], [-1.31, 7.65, 46.42], [-2.86, 11.28, 45.09], [-0.04, 9.02, 44.48], [-1.52, 12.4, 41.64], [-1.82, 8.73, 41.01], [-2.79, 11.06, 39.69], [0.39, 8.0, 39.48], [-0.58, 10.32, 38.15], [-0.9, 6.66, 37.52]], "largest_force_eV_per_A": 0.05}, "notes_on_the_results": {"warnings": ["MoTe₂ has few states at its Fermi level, which its faces, strain or doping can therefore move, and it's calculated without spin–orbit coupling."]}, "run_times": ["structure search with the learned potential PET-MAD and D3 (232 atoms): 554 s on 16 vCPUs (AMD EPYC).", "r²SCAN+rVV10 potentials and edges of a bulk crystal in our DFT code (20 atoms): 20 s on 16 vCPUs (AMD EPYC).", "HSE06 band edges of a bulk crystal in our DFT code (20 atoms): 7 s on 60 vCPUs (AMD EPYC).", "r²SCAN+rVV10 relaxation of a slab in our DFT code, 5 runs (72 to 232 atoms): 95 to 1,906 s each on 16 vCPUs (AMD EPYC, Intel Xeon).", "r²SCAN+rVV10 single point of a slab in our DFT code, 2 runs (232 atoms): 390 to 462 s each on 60 vCPUs (AMD EPYC, Intel Xeon).", "r²SCAN+rVV10 single point of a slab in our DFT code, 3 runs (72 to 160 atoms): 54 to 209 s each on 16 vCPUs (AMD EPYC, Intel Xeon)."]}